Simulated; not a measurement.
{"material": "Pnma IrGe(001) on Cm InGa₃N₄(010) [wurtzite (11-20)]", "family": "metals on semiconductors and insulators", "design": {"substrate": "InGa3N4", "film": "IrGe", "fit": 1}, "method": "One abrupt interface between two stoichiometric slabs in vacuum, at 0 K, with the film strained to the substrate. Indices are on the axes of each space group's standard setting. Each crystal was relaxed beforehand in r²SCAN+rVV10 in VASP. The learned potential PET-MAD ranked its faces and endings, and with D3 chose the arrangement, and but for magnetic metals and some other magnets set the film's thinning and inner displacements and each slab's far face, which DFT holds as they are. r²SCAN+rVV10 in our DFT code (PAW, 480 eV, dipole correction) relaxed up to 6 Å on each side of the interface, and the same atoms of each slab alone, for up to three pairs of endings. The values are those of the pair with the highest work of separation less the cost of its two cuts, which is the potential's less what the bare slabs gain in DFT. Band edges are those of the unstrained bulk crystals in HSE06, plus any spin–orbit shift from r²SCAN in VASP, lined up by the atoms' potentials in each slab's middle, and followed to the interface along any field there.", "check_against_measurements": {"summary": "The barriers were compared with published measurements on 249 pairs, whatever face was measured and with a pair's two barriers related by its measured gap, and were 0.45 eV off for electrons and 0.53 for holes (root mean square), with the largest misses on wide gaps. Their differences between two substrates under one metal beat predicting none, though for electrons only narrowly without the gaps of over 5 eV, but those between two metals on one substrate didn't: they were 0.44 eV off against 0.38, though 70% of those measured at 0.2 eV or more had the right sign. The works were compared with those of 62 pairs, mostly from liquid drops on ceramics or glass and then raised by 28% (the median by which the solid metals' calculated surface energies exceed their liquids' measured surface tensions), and were 0.76 J/m² too high on average, most of all on nitrides, SiC and diamond, and their differences were worse than predicting none (1.04 against 0.54 J/m²). The dipole is unchecked. Where two metals' barriers were calculated to differ by 0.65 eV or more, the measured difference was typically a third of that, so a ranking of metals is the calculation's, and may not hold in real contacts. The 25 electron barriers that were calculated at 0.6 eV or less, with 1.5 eV or more for holes, were 0.5 eV too low on average. About a fifth of the library was added after this comparison: most of its magnets, ordered alloys and semimetals, every crystal of over 24 atoms, and those with Pr, Nd or a noble gas. Eleven electron barriers with those metals, seven of them Cr's, were then 0.77 eV off, or 0.43 without Cr on BN, which was 2.2 eV too low. Three more were stopped unfinished.", "properties": {"electron barrier": {"bar": "missed, with an error in a change of substrate of 0.63 eV, against a bar of 0.40 and 1.31 for predicting no change", "least_change_taken_as_resolved": "0.65 eV"}, "hole barrier": {"bar": "missed, with an error in a change of substrate of 0.80 eV, against a bar of 0.40 and 1.71 for predicting no change", "least_change_taken_as_resolved": "0.8 eV"}}, "failed": {"a barrier's change between two metals on one substrate": "an error of 0.44 eV, against a bar of 0.40 and 0.38 for predicting no change", "work of separation": "an error in a change of 1.04 J/m², against a bar of 0.45 and 0.54 for predicting no change"}}, "known_limit": "Against measurements of liquid metals on crystals with a gap, this method's works of separation did worse than predicting no change. They are those of ideal, clean faces, and can be many times the measured ones, above all on diamond, SiC and nitrides. Our DFT code often warns that a k-mesh, which is shifted off Γ, lacks the crystal's symmetry. For 107 bulk crystals with that warning, the HSE06 gaps were within 0.1 eV of VASP's. Its effect on the slabs is untested.", "warnings": ["InGa₃N₄ is a small ordered cell, which stands for a crystal whose mixed atoms are usually disordered. Its gap and band edges may differ from a random one's by a few tenths of an eV.", "Nothing tests how far the two crystals would react in time, or whether this interface could be grown. Other faces, endings or oxygen contents can give very different values."], "caution": "Some of these results are doubtful; see the notes after them.", "substrate": {"formula": "InGa3N4", "space_group": "Cm", "lattice_lengths_A": [12.058, 3.263, 5.677], "face": "(010)", "cells_in_the_ending": 1, "outer_planes_before_relaxing": "InGa₃N₄, InGa₃N₄ at 1.6 Å", "on_the_relaxed_bare_face": "each element's outermost atom lies at a depth of 0.0 Å for N, 0.1 Å for In and 0.4 Å for Ga", "hse06_gap_eV": 2.19, "r2scan_rvv10_gap_without_spin_orbit_coupling_eV": 1.36, "spin_orbit_coupling_included": true, "bare_ionisation_energy_eV": 6.17, "bare_electron_affinity_eV": 3.99}, "film": {"formula": "IrGe", "space_group": "Pnma", "lattice_lengths_A": [5.56, 3.551, 6.255], "face": "(001)", "cells_in_the_ending": 1, "outer_planes_before_relaxing": "Ge, Ir at 0.8 Å, Ir at 1.3 Å, Ge at 2.2 Å", "on_the_relaxed_bare_face": "each element's outermost atom lies at a depth of 0.0 Å for Ge and 0.7 Å for Ir", "note": "The lattice lengths are the unstrained crystal's, and the bare levels the strained film's.", "bare_work_function_eV": 4.77}, "fit": "3 cells of IrGe(001) on 1 of InGa₃N₄(010), with [100] along [001], in 60.5 Å² and 160 atoms; the film is strained by +2.1% and +0.1% in the plane and −1.0% along its normal", "values": {"electron_barrier_eV": 0.64, "hole_barrier_eV": 1.55, "work_of_separation_J_per_m2": 2.27, "shortest_distance_across_A": 1.91, "interface_dipole_eV": 0.14}, "standard_errors": {}, "definitions": {"electron_barrier_eV": "The substrate's conduction edge less the Fermi level.", "hole_barrier_eV": "The Fermi level less the substrate's valence edge.", "work_of_separation_J_per_m2": "The energy to part the interface into two relaxed slabs, with the film still strained.", "shortest_distance_across_A": "The shortest distance between an atom of the substrate and one of the film.", "interface_dipole_eV": "How far joining raises the film's levels against the substrate's, from where a common vacuum level puts them."}, "search": ["the learned potential PET-MAD, with D3's dispersion, relaxed 32 placings, and has a work of separation of 2.28 J/m² for this one", "InGa₃N₄ ends, before relaxing and in one cell of its face, in InGa₃N₄, InGa₃N₄ at 1.6 Å", "IrGe ends, before relaxing and in one cell of its face, in Ge, Ir at 0.8 Å, Ir at 1.3 Å, Ge at 2.2 Å", "InGa₃N₄'s indices are on its ordered cell's axes, and its (010) is the (11-20) face of its parent wurtzite"], "other_endings": [], "bonding": "shortest distance across 1.91 Å (Ge–N, the film's atom first); contacts within 1.17 times their covalent radii and 0.7 Å of both atoms' shortest: Ge–N 5.0 per nm² at 1.91–1.92 Å, Ir–N 1.7 per nm² at 2.13 Å, Ir–Ga 5.0 per nm² at 2.48–2.61 Å, Ir–In 3.3 per nm² at 2.70–3.21 Å", "structure": {"cell_A": [[5.677, 0.0, 0.0], [0.051, 10.665, 0.0], [0.0, 0.0, 48.0]], "symbols": "In Ga Ga Ga N N N N In Ga Ga Ga N N N N In Ga Ga Ga N N N N In Ga Ga Ga N N N N In Ga Ga Ga N N N N In Ga Ga Ga N N N N In Ga Ga Ga N N N N In Ga Ga Ga N N N N In Ga Ga Ga N N N N In Ga Ga Ga N N N N In Ga Ga Ga N N N N In Ga Ga Ga N N N N In Ga Ga Ga N N N N In Ga Ga Ga N N N N Ge Ir Ir Ge Ge Ir Ir Ge Ge Ir Ir Ge Ge Ir Ir Ge Ge Ir Ir Ge Ge Ir Ir Ge Ge Ir Ir Ge Ge Ir Ir Ge Ge Ir Ir Ge Ge Ir Ir Ge Ge Ir Ir Ge Ge Ir Ir Ge", "substrate_atoms": 112, "positions_from_the_learned_potential_A": [[2.76, 5.26, 7.14], [1.18, 2.55, 7.44], [2.64, 10.59, 7.41], [1.16, 7.87, 7.49], [2.9, 3.23, 7.2], [0.99, 0.77, 6.98], [2.8, 8.75, 7.32], [0.87, 6.09, 7.14], [5.63, 0.02, 8.66], [3.83, 8.04, 8.79], [5.7, 5.36, 8.72], [3.82, 2.66, 8.77], [5.69, 8.57, 8.85], [3.92, 6.1, 8.69], [0.02, 3.35, 8.79], [3.65, 0.7, 8.8], [2.88, 5.35, 10.38], [0.97, 2.7, 10.45], [2.79, 0.01, 10.44], [0.98, 7.96, 10.46], [2.87, 3.22, 10.43], [1.02, 0.77, 10.37], [2.85, 8.67, 10.45], [0.86, 6.0, 10.41], [0.0, 0.0, 12.05], [3.82, 8.04, 12.05], [5.67, 5.35, 12.05], [3.78, 2.62, 12.05], [0.04, 8.54, 12.05], [3.91, 6.12, 12.05], [5.66, 3.35, 12.05], [3.67, 0.67, 12.05], [2.87, 5.33, 13.68], [0.95, 2.71, 13.68], [2.81, 0.02, 13.68], [0.97, 7.96, 13.68], [2.86, 3.21, 13.68], [1.05, 0.78, 13.68], [2.85, 8.68, 13.68], [0.86, 6.0, 13.68], [0.0, 0.0, 15.31], [3.82, 8.04, 15.31], [5.67, 5.35, 15.31], [3.78, 2.62, 15.31], [0.04, 8.54, 15.31], [3.91, 6.12, 15.31], [5.66, 3.35, 15.31], [3.67, 0.67, 15.31], [2.87, 5.33, 16.94], [0.95, 2.71, 16.94], [2.81, 0.02, 16.94], [0.97, 7.96, 16.94], [2.86, 3.21, 16.94], [1.05, 0.78, 16.94], [2.85, 8.68, 16.94], [0.86, 6.0, 16.94], [0.0, 0.0, 18.57], [3.82, 8.04, 18.57], [5.67, 5.35, 18.57], [3.78, 2.62, 18.57], [0.04, 8.54, 18.57], [3.91, 6.12, 18.57], [5.66, 3.35, 18.57], [3.67, 0.67, 18.57], [2.87, 5.33, 20.2], [0.95, 2.71, 20.2], [2.81, 0.02, 20.2], [0.97, 7.96, 20.2], [2.86, 3.21, 20.2], [1.05, 0.78, 20.2], [2.85, 8.68, 20.2], [0.86, 6.0, 20.2], [0.0, 0.0, 21.84], [3.82, 8.04, 21.84], [5.67, 5.35, 21.84], [3.78, 2.62, 21.84], [0.04, 8.54, 21.84], [3.91, 6.12, 21.84], [5.66, 3.35, 21.84], [3.67, 0.67, 21.84], [2.87, 5.33, 23.47], [0.95, 2.71, 23.47], [2.81, 0.02, 23.47], [0.97, 7.96, 23.47], [2.86, 3.21, 23.47], [1.05, 0.78, 23.47], [2.85, 8.68, 23.47], [0.86, 6.0, 23.47], [5.67, 0.04, 25.15], [3.84, 8.03, 25.06], [5.67, 5.34, 25.09], [3.8, 2.64, 25.08], [5.71, 8.58, 25.04], [3.9, 6.1, 25.14], [5.68, 3.34, 25.09], [3.66, 0.69, 25.09], [2.84, 5.37, 26.82], [1.01, 2.7, 26.69], [2.78, 0.02, 26.68], [1.02, 7.99, 26.59], [2.89, 3.24, 26.72], [1.0, 0.76, 26.86], [2.88, 8.69, 26.67], [0.85, 6.05, 26.7], [0.01, 0.04, 28.68], [3.84, 8.1, 28.31], [5.61, 5.49, 28.31], [3.89, 2.7, 28.31], [0.09, 8.55, 28.17], [3.84, 6.15, 28.5], [0.04, 3.51, 28.19], [3.67, 0.73, 28.24], [4.94, 2.13, 41.02], [3.28, 3.91, 40.34], [0.45, 3.91, 39.9], [2.13, 2.13, 39.12], [4.36, 3.91, 38.12], [0.41, 2.13, 37.35], [3.25, 2.13, 36.81], [1.48, 3.9, 36.01], [4.99, 2.14, 35.03], [3.25, 3.88, 34.15], [0.45, 4.01, 33.68], [1.97, 2.12, 32.95], [4.51, 4.21, 31.86], [0.61, 1.41, 30.94], [3.17, 2.62, 30.72], [1.0, 3.53, 29.89], [4.96, 5.69, 41.02], [3.3, 7.46, 40.34], [0.47, 7.47, 39.9], [2.15, 5.69, 39.12], [4.38, 7.47, 38.12], [0.42, 5.68, 37.35], [3.26, 5.69, 36.81], [1.49, 7.46, 36.01], [5.01, 5.7, 35.03], [3.27, 7.46, 34.26], [0.45, 7.41, 33.71], [2.19, 5.7, 32.81], [4.39, 7.38, 31.96], [0.53, 5.74, 30.84], [3.23, 5.82, 30.52], [0.99, 7.87, 29.68], [4.98, 9.24, 41.02], [3.27, 0.35, 40.34], [0.43, 0.35, 39.9], [2.17, 9.24, 39.12], [4.34, 0.36, 38.12], [0.44, 9.24, 37.35], [3.28, 9.24, 36.81], [1.46, 0.35, 36.01], [5.02, 9.25, 35.03], [3.21, 0.37, 34.18], [0.35, 0.37, 33.75], [2.14, 9.22, 32.95], [4.23, 0.43, 31.92], [0.21, 9.28, 31.44], [3.01, 8.85, 30.55], [2.64, 0.41, 29.81]], "relaxed_positions_A": [[2.76, 5.26, 7.14], [1.18, 2.55, 7.44], [2.64, 10.59, 7.41], [1.16, 7.87, 7.49], [2.9, 3.23, 7.2], [0.99, 0.77, 6.98], [2.8, 8.75, 7.32], [0.87, 6.09, 7.14], [5.63, 0.02, 8.66], [3.83, 8.04, 8.79], [5.7, 5.36, 8.72], [3.82, 2.66, 8.77], [5.69, 8.57, 8.85], [3.92, 6.1, 8.69], [0.02, 3.35, 8.79], [3.65, 0.7, 8.8], [2.88, 5.35, 10.38], [0.97, 2.7, 10.45], [2.79, 0.01, 10.44], [0.98, 7.96, 10.46], [2.87, 3.22, 10.43], [1.02, 0.77, 10.37], [2.85, 8.67, 10.45], [0.86, 6.0, 10.41], [0.0, 0.0, 12.05], [3.82, 8.04, 12.05], [5.67, 5.35, 12.05], [3.78, 2.62, 12.05], [0.04, 8.54, 12.05], [3.91, 6.12, 12.05], [5.66, 3.35, 12.05], [3.67, 0.67, 12.05], [2.87, 5.33, 13.68], [0.95, 2.71, 13.68], [2.81, 0.02, 13.68], [0.97, 7.96, 13.68], [2.86, 3.21, 13.68], [1.05, 0.78, 13.68], [2.85, 8.68, 13.68], [0.86, 6.0, 13.68], [0.0, 0.0, 15.31], [3.82, 8.04, 15.31], [5.67, 5.35, 15.31], [3.78, 2.62, 15.31], [0.04, 8.54, 15.31], [3.91, 6.12, 15.31], [5.66, 3.35, 15.31], [3.67, 0.67, 15.31], [2.87, 5.33, 16.94], [0.95, 2.71, 16.94], [2.81, 0.02, 16.94], [0.97, 7.96, 16.94], [2.86, 3.21, 16.94], [1.05, 0.78, 16.94], [2.85, 8.68, 16.94], [0.86, 6.0, 16.94], [0.0, 0.0, 18.57], [3.82, 8.04, 18.57], [5.67, 5.35, 18.57], [3.78, 2.62, 18.57], [0.04, 8.54, 18.57], [3.91, 6.12, 18.57], [5.66, 3.35, 18.57], [3.67, 0.67, 18.57], [2.87, 5.33, 20.2], [0.95, 2.71, 20.2], [2.81, 0.02, 20.2], [0.97, 7.96, 20.2], [2.86, 3.21, 20.2], [1.05, 0.78, 20.2], [2.85, 8.68, 20.2], [0.86, 6.0, 20.2], [0.0, 0.0, 21.84], [3.82, 8.04, 21.84], [5.67, 5.35, 21.84], [3.78, 2.62, 21.84], [0.04, 8.54, 21.84], [3.91, 6.12, 21.84], [5.66, 3.35, 21.84], [3.67, 0.67, 21.84], [2.87, 5.33, 23.47], [0.95, 2.71, 23.47], [2.81, 0.02, 23.47], [0.97, 7.96, 23.47], [2.86, 3.21, 23.47], [1.05, 0.78, 23.47], [2.85, 8.68, 23.47], [0.86, 6.0, 23.47], [5.68, 0.04, 25.16], [3.84, 8.04, 25.07], [5.67, 5.35, 25.1], [3.79, 2.64, 25.08], [5.72, 8.58, 25.04], [3.9, 6.1, 25.14], [5.67, 3.34, 25.09], [3.66, 0.69, 25.08], [2.84, 5.37, 26.82], [0.99, 2.7, 26.7], [2.79, 0.02, 26.68], [1.02, 8.01, 26.6], [2.86, 3.25, 26.7], [1.01, 0.77, 26.87], [2.89, 8.7, 26.66], [0.85, 6.07, 26.71], [0.02, 0.05, 28.68], [3.85, 8.11, 28.33], [5.61, 5.49, 28.32], [3.84, 2.72, 28.3], [0.12, 8.57, 28.2], [3.84, 6.17, 28.48], [-0.01, 3.5, 28.19], [3.7, 0.74, 28.23], [4.97, 2.07, 41.02], [3.31, 3.85, 40.34], [0.48, 3.85, 39.9], [2.16, 2.07, 39.12], [4.38, 3.85, 38.12], [0.43, 2.07, 37.36], [3.27, 2.07, 36.81], [1.5, 3.84, 36.01], [5.02, 2.08, 35.03], [3.24, 3.84, 34.16], [0.42, 3.93, 33.66], [2.07, 2.05, 32.97], [4.44, 4.15, 31.86], [0.65, 1.28, 31.0], [2.97, 2.76, 30.62], [0.78, 3.46, 29.94], [4.99, 5.63, 41.02], [3.33, 7.4, 40.34], [0.49, 7.4, 39.9], [2.18, 5.63, 39.12], [4.4, 7.4, 38.12], [0.45, 5.62, 37.36], [3.29, 5.63, 36.81], [1.52, 7.4, 36.01], [5.03, 5.64, 35.03], [3.31, 7.39, 34.28], [0.47, 7.32, 33.7], [2.21, 5.65, 32.8], [4.37, 7.35, 31.98], [0.47, 5.73, 30.86], [3.24, 5.82, 30.49], [1.06, 7.83, 29.69], [5.01, 9.18, 41.02], [3.29, 0.29, 40.34], [0.46, 0.29, 39.9], [2.19, 9.18, 39.12], [4.37, 0.29, 38.12], [0.47, 9.18, 37.36], [3.31, 9.18, 36.81], [1.49, 0.28, 36.01], [5.05, 9.19, 35.03], [3.24, 0.29, 34.22], [0.38, 0.36, 33.72], [2.16, 9.15, 33.0], [4.24, 0.27, 31.93], [0.26, 9.16, 31.48], [3.06, 8.87, 30.58], [2.69, 0.45, 29.82]], "largest_force_eV_per_A": 0.023}, "notes_on_the_results": {"warnings": ["The joined cell has rearranged, moving an atom of Ge in IrGe by 1.2 Å, and another search could end elsewhere."]}, "run_times": ["structure search with the learned potential PET-MAD and D3 (160 atoms): 274 s on 16 vCPUs (Intel Xeon).", "r²SCAN+rVV10 potentials and edges of a bulk crystal in our DFT code (8 atoms): 13 s on 16 vCPUs (AMD EPYC).", "HSE06 band edges of a bulk crystal in our DFT code (8 atoms): 9 s on 16 vCPUs (Intel Xeon).", "r²SCAN+rVV10 relaxation of a slab in our DFT code, 3 runs (48 to 160 atoms): 168 to 1,323 s each on 16 vCPUs (Intel Xeon).", "r²SCAN+rVV10 single point of a slab in our DFT code (160 atoms): 569 s on 60 vCPUs (Intel Xeon).", "r²SCAN+rVV10 single point of a slab in our DFT code, 2 runs (48 to 112 atoms): 79 to 161 s each on 16 vCPUs (Intel Xeon)."]}